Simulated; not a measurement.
{"material": "Fm-3m CdO(100) on Fm-3m Li₂O(111)", "family": "junctions of semiconductors and insulators", "design": {"substrate": "Li2O", "film": "CdO", "fit": 1}, "method": "One abrupt interface between two stoichiometric slabs in vacuum, at 0 K, with the film strained to the substrate. Indices are on the axes of each space group's standard setting. Each crystal was relaxed beforehand in r²SCAN+rVV10 in VASP. The learned potential PET-MAD ranked its faces and endings, and with D3 chose the arrangement, and but for magnetic metals and some other magnets set the film's thinning and inner displacements and each slab's far face, which DFT holds as they are. r²SCAN+rVV10 in our DFT code (PAW, 480 eV, dipole correction) relaxed up to 6 Å on each side of the interface, and the same atoms of each slab alone, for up to three pairs of endings. The values are those of the pair with the highest work of separation less the cost of its two cuts, which is the potential's less what the bare slabs gain in DFT. Band edges are those of the unstrained bulk crystals in HSE06, plus any spin–orbit shift from r²SCAN in VASP, lined up by the atoms' potentials in each slab's middle, and followed to the interface along any field there.", "check_against_measurements": {"summary": "The valence offsets were compared with published measurements on 103 pairs, whatever face was measured, and the conduction offsets on 40, many of them derived from measured gaps. They were 0.91 and 0.93 eV off (root mean square). Half of the valence offsets were within 0.38 eV, but 19 missed by over 1 eV, and the worst by 3.9 eV. Sorted afterwards, those with a face that is said to be made neutral by a partly filled plane, or with a warning of a field, did no better than predicting no change, and those with a gap of over 6 eV were about 1.2 eV off. The work and the dipole are unchecked. About a fifth of the library was added after this comparison: most of its magnets, ordered alloys and semimetals, every crystal of over 24 atoms, and those with Pr, Nd or a noble gas.", "properties": {"valence offset": {"bar": "missed, with a mean error in a change of 0.92 eV, against a bar of 0.35 and 1.76 for predicting no change", "least_change_taken_as_resolved": "0.95 eV"}, "conduction offset": {"bar": "missed, with a mean error in a change of 0.70 eV, against a bar of 0.35 and 1.42 for predicting no change", "least_change_taken_as_resolved": "0.95 eV"}}}, "known_limit": "Our DFT code often warns that a k-mesh, which is shifted off Γ, lacks the crystal's symmetry. For 107 bulk crystals with that warning, the HSE06 gaps were within 0.1 eV of VASP's. Its effect on the slabs is untested.", "warnings": ["Nothing tests how far the two crystals would react in time, or whether this interface could be grown. Other faces, endings or oxygen contents can give very different values."], "caution": "Some of these results are doubtful; see the notes after them.", "substrate": {"formula": "Li2O", "space_group": "Fm-3m", "lattice_lengths_A": [4.565, 4.565, 4.565], "face": "(111)", "cells_in_the_ending": 1, "outer_planes_before_relaxing": "Li, O at 0.7 Å, Li at 1.3 Å, Li at 2.6 Å", "on_the_relaxed_bare_face": "each element's outermost atom lies at a depth of 0.0 Å for Li and 0.6 Å for O", "hse06_gap_eV": 6.67, "r2scan_rvv10_gap_without_spin_orbit_coupling_eV": 5.72, "spin_orbit_coupling_included": false, "bare_ionisation_energy_eV": 4.97, "bare_electron_affinity_eV": -1.69}, "film": {"formula": "CdO", "space_group": "Fm-3m", "lattice_lengths_A": [4.706, 4.706, 4.706], "face": "(100)", "cells_in_the_ending": 1, "outer_planes_before_relaxing": "CdO, CdO at 2.4 Å", "on_the_relaxed_bare_face": "each element's outermost atom lies at a depth of 0.0 Å for O and 0.0 Å for Cd", "note": "The lattice lengths are the unstrained crystal's, and the bare levels the strained film's.", "hse06_gap_eV": 0.88, "r2scan_rvv10_gap_without_spin_orbit_coupling_eV": 0.06, "spin_orbit_coupling_included": true, "bare_ionisation_energy_eV": 5.72, "bare_electron_affinity_eV": 4.84}, "fit": "5 cells of CdO(100) on 6 of Li₂O(111), with [011] along [10-1], in 54.1 Å² and 226 atoms; the film is strained by +0.8% and −3.0% in the plane and +1.3% along its normal", "values": {"valence_offset_eV": 0.3, "conduction_offset_eV": -5.49, "work_of_separation_J_per_m2": 0.7, "shortest_distance_across_A": 2.02, "interface_dipole_eV": 1.04, "alignment": "straddling (type I), with the lower conduction edge in CdO and the higher valence edge in CdO"}, "standard_errors": {}, "definitions": {"valence_offset_eV": "The film's valence edge less the substrate's.", "conduction_offset_eV": "The film's conduction edge less the substrate's.", "work_of_separation_J_per_m2": "The energy to part the interface into two relaxed slabs, with the film still strained.", "shortest_distance_across_A": "The shortest distance between an atom of the substrate and one of the film.", "interface_dipole_eV": "How far joining raises the film's levels against the substrate's, from where a common vacuum level puts them."}, "search": ["the learned potential PET-MAD, with D3's dispersion, relaxed 32 placings, and has a work of separation of 0.89 J/m² for this one", "Li₂O ends, before relaxing and in one cell of its face, in Li, O at 0.7 Å, Li at 1.3 Å, Li at 2.6 Å", "CdO ends, before relaxing and in one cell of its face, in CdO, CdO at 2.4 Å"], "other_endings": [], "bonding": "shortest distance across 2.02 Å (O–Li, the film's atom first); contacts within 1.17 times their covalent radii and 0.7 Å of both atoms' shortest: O–Li 7.4 per nm² at 2.02–2.08 Å, Cd–Li 11.1 per nm² at 2.54–2.68 Å", "structure": {"cell_A": [[3.228, 0.0, 0.0], [0.0, 16.772, 0.0], [0.0, 0.0, 53.76]], "symbols": "Li O Li Li O Li Li O Li Li O Li Li O Li Li O Li Li O Li Li O Li Li O Li Li O Li Li O Li Li O Li Li O Li Li O Li Li O Li Li O Li Li O Li Li O Li Li O Li Li O Li Li O Li Li O Li Li O Li Li O Li Li O Li Li O Li Li O Li Li O Li Li O Li Li O Li Li O Li Li O Li Li O Li Li O Li Li O Li Li O Li Li O Li Li O Li Li O Li Li O Li Li O Li Li O Li Cd O Cd O Cd O Cd O Cd O Cd O Cd O Cd O Cd O Cd O Cd O Cd O Cd O Cd O Cd O Cd O Cd O Cd O Cd O Cd O Cd O Cd O Cd O Cd O Cd O Cd O Cd O Cd O Cd O Cd O Cd O Cd O Cd O Cd O Cd O Cd O Cd O Cd O Cd O Cd O Cd O Cd O Cd O Cd O Cd O Cd O Cd O Cd O Cd O Cd O", "substrate_atoms": 126, "positions_from_the_learned_potential_A": [[0.0, 1.86, 6.62], [1.62, 2.79, 7.24], [1.62, 0.93, 7.9], [1.61, 2.79, 9.21], [1.62, 0.93, 9.87], [0.0, 1.86, 10.52], [1.61, 0.93, 11.82], [3.23, 1.86, 12.48], [1.61, 2.8, 13.14], [3.23, 1.86, 14.46], [1.61, 2.8, 15.12], [1.61, 0.93, 15.78], [1.61, 2.8, 17.09], [1.61, 0.93, 17.75], [3.23, 1.86, 18.41], [1.61, 0.93, 19.67], [3.22, 1.86, 20.26], [1.61, 2.8, 20.9], [0.01, 1.89, 22.14], [0.02, 0.12, 22.84], [1.68, 1.03, 23.36], [1.62, 4.66, 6.62], [0.0, 5.59, 7.24], [0.0, 3.73, 7.9], [0.0, 5.59, 9.21], [0.0, 3.73, 9.87], [1.61, 4.66, 10.52], [3.23, 3.73, 11.82], [1.61, 4.66, 12.48], [0.0, 5.59, 13.14], [1.61, 4.66, 14.46], [0.0, 5.59, 15.12], [3.23, 3.73, 15.78], [0.0, 5.59, 17.09], [3.23, 3.73, 17.75], [1.61, 4.66, 18.41], [3.23, 3.75, 19.68], [1.62, 4.66, 20.31], [0.01, 5.58, 21.02], [1.61, 4.59, 22.26], [1.57, 2.77, 22.77], [3.14, 3.54, 23.5], [0.0, 7.45, 6.62], [1.62, 8.38, 7.24], [1.62, 6.52, 7.9], [1.61, 8.38, 9.21], [1.62, 6.52, 9.87], [0.0, 7.45, 10.52], [1.61, 6.52, 11.82], [3.23, 7.45, 12.48], [1.61, 8.39, 13.14], [3.23, 7.45, 14.46], [1.61, 8.39, 15.12], [1.61, 6.52, 15.78], [1.61, 8.39, 17.09], [1.61, 6.52, 17.75], [3.23, 7.45, 18.41], [1.61, 6.54, 19.74], [3.22, 7.45, 20.41], [1.6, 8.37, 21.15], [0.02, 7.34, 22.49], [0.06, 5.43, 22.95], [1.78, 6.18, 23.79], [1.62, 10.25, 6.62], [0.0, 11.18, 7.24], [0.0, 9.32, 7.9], [0.0, 11.18, 9.21], [0.0, 9.32, 9.87], [1.61, 10.25, 10.52], [3.23, 9.32, 11.82], [1.61, 10.25, 12.48], [0.0, 11.18, 13.14], [1.61, 10.25, 14.46], [0.0, 11.18, 15.12], [3.23, 9.32, 15.78], [0.0, 11.18, 17.09], [0.0, 9.32, 17.75], [1.61, 10.25, 18.41], [3.22, 9.32, 19.8], [1.62, 10.26, 20.45], [0.0, 11.2, 21.15], [1.58, 10.28, 22.54], [1.54, 8.29, 23.13], [3.04, 9.25, 23.84], [0.0, 13.04, 6.62], [1.62, 13.98, 7.24], [1.62, 12.11, 7.9], [1.61, 13.97, 9.21], [1.62, 12.11, 9.87], [0.0, 13.04, 10.52], [1.61, 12.11, 11.82], [-0.0, 13.04, 12.48], [1.61, 13.98, 13.14], [-0.0, 13.04, 14.46], [1.61, 13.98, 15.12], [1.61, 12.11, 15.78], [1.61, 13.98, 17.09], [1.61, 12.11, 17.75], [-0.0, 13.04, 18.41], [1.62, 12.1, 19.78], [0.01, 13.06, 20.42], [1.63, 13.98, 21.06], [0.07, 13.17, 22.48], [0.05, 11.22, 23.15], [1.86, 12.34, 23.85], [1.62, 15.84, 6.62], [0.0, 16.77, 7.24], [0.0, 14.91, 7.9], [0.0, 16.77, 9.21], [0.0, 14.91, 9.87], [1.61, 15.84, 10.52], [3.23, 14.91, 11.82], [1.61, 15.84, 12.48], [0.0, -0.0, 13.14], [1.61, 15.84, 14.46], [-0.0, 16.77, 15.12], [3.23, 14.91, 15.78], [-0.0, 16.77, 17.09], [3.23, 14.91, 17.75], [1.61, 15.84, 18.41], [0.0, 14.89, 19.72], [1.61, 15.83, 20.33], [3.21, 0.01, 20.94], [1.53, 15.87, 22.27], [1.6, 14.12, 23.07], [2.98, 15.31, 23.77], [2.45, 12.65, 47.14], [0.84, 14.33, 47.14], [0.84, 14.33, 44.79], [2.45, 12.65, 44.79], [2.45, 12.66, 42.43], [0.84, 14.33, 42.43], [0.84, 14.33, 40.05], [2.45, 12.66, 40.05], [2.45, 12.66, 37.67], [0.84, 14.33, 37.67], [0.84, 14.33, 35.28], [2.45, 12.66, 35.28], [2.45, 12.66, 32.9], [0.84, 14.33, 32.9], [0.84, 14.33, 30.51], [2.45, 12.66, 30.51], [2.45, 12.64, 28.17], [0.84, 14.33, 28.14], [0.9, 14.29, 25.81], [2.4, 12.62, 25.78], [2.45, 9.3, 47.14], [0.84, 10.98, 47.14], [0.84, 10.98, 44.79], [2.45, 9.3, 44.79], [2.45, 9.3, 42.43], [0.84, 10.98, 42.43], [0.84, 10.98, 40.05], [2.45, 9.3, 40.05], [2.45, 9.3, 37.67], [0.84, 10.98, 37.67], [0.84, 10.98, 35.28], [2.45, 9.3, 35.28], [2.45, 9.3, 32.9], [0.84, 10.98, 32.9], [0.84, 10.98, 30.51], [2.45, 9.3, 30.51], [2.45, 9.31, 28.17], [0.84, 10.98, 28.14], [0.8, 10.97, 25.79], [2.53, 9.31, 25.8], [2.45, 5.94, 47.14], [0.84, 7.62, 47.14], [0.84, 7.62, 44.79], [2.45, 5.95, 44.79], [2.45, 5.95, 42.43], [0.84, 7.62, 42.43], [0.84, 7.62, 40.05], [2.45, 5.95, 40.05], [2.45, 5.95, 37.67], [0.84, 7.62, 37.67], [0.84, 7.62, 35.28], [2.45, 5.95, 35.28], [2.45, 5.95, 32.9], [0.84, 7.62, 32.9], [0.84, 7.62, 30.51], [2.45, 5.95, 30.51], [2.44, 5.97, 28.16], [0.83, 7.63, 28.14], [0.85, 7.67, 25.79], [2.31, 5.97, 25.77], [2.45, 2.59, 47.14], [0.84, 4.27, 47.14], [0.84, 4.27, 44.79], [2.45, 2.59, 44.79], [2.45, 2.59, 42.43], [0.84, 4.27, 42.43], [0.84, 4.27, 40.05], [2.45, 2.59, 40.05], [2.45, 2.59, 37.67], [0.84, 4.27, 37.67], [0.84, 4.27, 35.28], [2.45, 2.59, 35.28], [2.45, 2.59, 32.9], [0.84, 4.27, 32.9], [0.84, 4.27, 30.51], [2.45, 2.59, 30.51], [2.46, 2.59, 28.16], [0.83, 4.27, 28.15], [0.83, 4.29, 25.85], [2.53, 2.6, 25.76], [2.45, 16.01, 47.14], [0.84, 0.91, 47.14], [0.84, 0.91, 44.79], [2.45, 16.01, 44.79], [2.45, 16.01, 42.43], [0.84, 0.91, 42.43], [0.84, 0.91, 40.05], [2.45, 16.01, 40.05], [2.45, 16.01, 37.67], [0.84, 0.91, 37.67], [0.84, 0.91, 35.28], [2.45, 16.01, 35.28], [2.45, 16.01, 32.9], [0.84, 0.91, 32.9], [0.84, 0.91, 30.51], [2.45, 16.01, 30.51], [2.46, 15.99, 28.16], [0.86, 0.9, 28.13], [0.82, 0.9, 25.84], [2.49, 15.97, 25.72]], "relaxed_positions_A": [[0.0, 1.86, 6.62], [1.62, 2.79, 7.24], [1.62, 0.93, 7.9], [1.61, 2.79, 9.21], [1.62, 0.93, 9.87], [0.0, 1.86, 10.52], [1.61, 0.93, 11.82], [3.23, 1.86, 12.48], [1.61, 2.8, 13.14], [3.23, 1.86, 14.46], [1.61, 2.8, 15.12], [1.61, 0.93, 15.78], [1.61, 2.8, 17.09], [1.61, 0.93, 17.75], [3.23, 1.86, 18.41], [1.6, 0.93, 19.67], [3.22, 1.86, 20.28], [1.61, 2.8, 20.9], [0.01, 1.89, 22.15], [0.01, 0.12, 22.87], [1.67, 1.03, 23.37], [1.62, 4.66, 6.62], [0.0, 5.59, 7.24], [0.0, 3.73, 7.9], [0.0, 5.59, 9.21], [0.0, 3.73, 9.87], [1.61, 4.66, 10.52], [3.23, 3.73, 11.82], [1.61, 4.66, 12.48], [0.0, 5.59, 13.14], [1.61, 4.66, 14.46], [0.0, 5.59, 15.12], [3.23, 3.73, 15.78], [0.0, 5.59, 17.09], [3.23, 3.73, 17.75], [1.61, 4.66, 18.41], [3.23, 3.75, 19.68], [1.62, 4.66, 20.33], [0.01, 5.57, 21.03], [1.61, 4.58, 22.27], [1.57, 2.76, 22.8], [3.14, 3.53, 23.53], [0.0, 7.45, 6.62], [1.62, 8.38, 7.24], [1.62, 6.52, 7.9], [1.61, 8.38, 9.21], [1.62, 6.52, 9.87], [0.0, 7.45, 10.52], [1.61, 6.52, 11.82], [3.23, 7.45, 12.48], [1.61, 8.39, 13.14], [3.23, 7.45, 14.46], [1.61, 8.39, 15.12], [1.61, 6.52, 15.78], [1.61, 8.39, 17.09], [1.61, 6.52, 17.75], [3.23, 7.45, 18.41], [1.62, 6.54, 19.75], [3.22, 7.45, 20.45], [1.6, 8.36, 21.18], [0.01, 7.33, 22.51], [0.07, 5.42, 22.99], [1.78, 6.17, 23.82], [1.62, 10.25, 6.62], [0.0, 11.18, 7.24], [0.0, 9.32, 7.9], [0.0, 11.18, 9.21], [0.0, 9.32, 9.87], [1.61, 10.25, 10.52], [3.23, 9.32, 11.82], [1.61, 10.25, 12.48], [0.0, 11.18, 13.14], [1.61, 10.25, 14.46], [0.0, 11.18, 15.12], [3.23, 9.32, 15.78], [0.0, 11.18, 17.09], [0.0, 9.32, 17.75], [1.61, 10.25, 18.41], [3.22, 9.32, 19.82], [1.62, 10.26, 20.52], [0.01, 11.21, 21.19], [1.58, 10.27, 22.57], [1.51, 8.26, 23.22], [3.03, 9.23, 23.89], [0.0, 13.04, 6.62], [1.62, 13.98, 7.24], [1.62, 12.11, 7.9], [1.61, 13.97, 9.21], [1.62, 12.11, 9.87], [0.0, 13.04, 10.52], [1.61, 12.11, 11.82], [0.0, 13.04, 12.48], [1.61, 13.98, 13.14], [0.0, 13.04, 14.46], [1.61, 13.98, 15.12], [1.61, 12.11, 15.78], [1.61, 13.98, 17.09], [1.61, 12.11, 17.75], [0.0, 13.04, 18.41], [1.62, 12.09, 19.79], [0.01, 13.05, 20.47], [1.63, 13.98, 21.07], [0.08, 13.2, 22.53], [0.09, 11.21, 23.25], [1.88, 12.34, 23.9], [1.62, 15.84, 6.62], [0.0, 16.77, 7.24], [0.0, 14.91, 7.9], [0.0, 16.77, 9.21], [0.0, 14.91, 9.87], [1.61, 15.84, 10.52], [3.23, 14.91, 11.82], [1.61, 15.84, 12.48], [0.0, 0.0, 13.14], [1.61, 15.84, 14.46], [0.0, 16.77, 15.12], [3.23, 14.91, 15.78], [0.0, 16.77, 17.09], [3.23, 14.91, 17.75], [1.61, 15.84, 18.41], [0.0, 14.89, 19.73], [1.6, 15.82, 20.36], [3.2, 0.01, 20.95], [1.52, 15.86, 22.29], [1.59, 14.13, 23.17], [2.95, 15.36, 23.84], [2.47, 12.65, 47.16], [0.85, 14.33, 47.16], [0.85, 14.33, 44.81], [2.47, 12.65, 44.81], [2.47, 12.65, 42.45], [0.85, 14.33, 42.45], [0.85, 14.33, 40.07], [2.47, 12.65, 40.07], [2.47, 12.65, 37.69], [0.85, 14.33, 37.69], [0.85, 14.33, 35.3], [2.47, 12.65, 35.3], [2.47, 12.65, 32.92], [0.85, 14.33, 32.92], [0.85, 14.33, 30.53], [2.47, 12.65, 30.53], [2.47, 12.64, 28.17], [0.86, 14.33, 28.16], [0.92, 14.28, 25.8], [2.4, 12.62, 25.83], [2.47, 9.3, 47.16], [0.85, 10.98, 47.16], [0.85, 10.98, 44.81], [2.47, 9.3, 44.81], [2.47, 9.3, 42.45], [0.85, 10.98, 42.45], [0.85, 10.98, 40.07], [2.47, 9.3, 40.07], [2.47, 9.3, 37.69], [0.85, 10.98, 37.69], [0.85, 10.98, 35.3], [2.47, 9.3, 35.3], [2.47, 9.3, 32.92], [0.85, 10.98, 32.92], [0.85, 10.98, 30.53], [2.47, 9.3, 30.53], [2.46, 9.31, 28.18], [0.85, 10.98, 28.18], [0.8, 10.97, 25.79], [2.54, 9.31, 25.85], [2.47, 5.94, 47.16], [0.85, 7.62, 47.16], [0.85, 7.62, 44.81], [2.47, 5.94, 44.81], [2.47, 5.95, 42.45], [0.85, 7.62, 42.45], [0.85, 7.62, 40.07], [2.47, 5.95, 40.07], [2.47, 5.95, 37.69], [0.85, 7.62, 37.69], [0.85, 7.62, 35.3], [2.47, 5.95, 35.3], [2.47, 5.95, 32.92], [0.85, 7.62, 32.92], [0.85, 7.62, 30.53], [2.47, 5.95, 30.53], [2.46, 5.97, 28.17], [0.84, 7.63, 28.17], [0.88, 7.67, 25.78], [2.34, 5.96, 25.81], [2.47, 2.59, 47.16], [0.85, 4.27, 47.16], [0.85, 4.27, 44.81], [2.47, 2.59, 44.81], [2.47, 2.59, 42.45], [0.85, 4.27, 42.45], [0.85, 4.27, 40.07], [2.47, 2.59, 40.07], [2.47, 2.59, 37.69], [0.85, 4.27, 37.69], [0.85, 4.27, 35.3], [2.47, 2.59, 35.3], [2.47, 2.59, 32.92], [0.85, 4.27, 32.92], [0.85, 4.27, 30.53], [2.47, 2.59, 30.53], [2.47, 2.59, 28.18], [0.84, 4.27, 28.18], [0.83, 4.3, 25.87], [2.52, 2.6, 25.81], [2.47, 16.01, 47.16], [0.85, 0.91, 47.16], [0.85, 0.91, 44.81], [2.47, 16.01, 44.81], [2.47, 16.01, 42.45], [0.85, 0.91, 42.45], [0.85, 0.91, 40.07], [2.47, 16.01, 40.07], [2.47, 16.01, 37.69], [0.85, 0.91, 37.69], [0.85, 0.91, 35.3], [2.47, 16.01, 35.3], [2.47, 16.01, 32.92], [0.85, 0.91, 32.92], [0.85, 0.91, 30.53], [2.47, 16.01, 30.53], [2.48, 15.99, 28.16], [0.87, 0.9, 28.17], [0.84, 0.91, 25.86], [2.53, 15.98, 25.77]], "largest_force_eV_per_A": 0.045}, "notes_on_the_results": {"warnings": ["r²SCAN all but closes CdO's gap, so its edges are less sure."]}, "run_times": ["structure search with the learned potential PET-MAD and D3 (226 atoms): 326 s on 16 vCPUs (Intel Xeon).", "r²SCAN+rVV10 potentials and edges of a bulk crystal in our DFT code, 2 runs (2 to 3 atoms): 4 to 6 s each on 16 vCPUs (AMD EPYC).", "HSE06 band edges of a bulk crystal in our DFT code, 2 runs (2 to 3 atoms): 4 to 5 s each on 16 vCPUs (AMD EPYC).", "r²SCAN+rVV10 relaxation of a slab in our DFT code, 3 runs (100 to 226 atoms): 70 to 2,374 s each on 16 vCPUs (AMD EPYC, Intel Xeon).", "r²SCAN+rVV10 single point of a slab in our DFT code, 3 runs (100 to 226 atoms): 28 to 610 s each on 16 vCPUs (AMD EPYC, Intel Xeon)."]}